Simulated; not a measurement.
{"formula": "Li6PS5At", "space_group": "Cc", "property": "orbital make-up of the electronic states", "method": {"name": "r²SCAN, with Löwdin's projections of the states", "program": "our DFT code", "known_error": "In our tests on 61 crystals, our DFT code and VASP agreed within 0.05 eV on a centre and 1 point on a share nine times in ten, but another choice of orbitals often changes a share by 10 to 60% of itself, and typically moves a centre by 0.1 eV, or by 0.3 for an early metal's d and 0.7 for a metal's p."}, "notes": ["Our DFT code projects the states on free atoms' orbitals, made orthogonal by Löwdin's method, and our own script averages over energy, so counts and shares are approximate.", "A shell's centre is the mean energy of the middle 80% of its filled states, over all its element's atoms, and its marks are the means around their 10% and 90% points. Its count includes its share of the bonds, so a formally empty shell has one too.", "Energies are from the valence-band top, and states are counted down to −17 eV. A shell may have gaps between its marks, so its centre is a mean and needn't be a level. Weight in a distant band can pull a mark far out, and the centre too.", "The shares of the highest filled and the lowest empty state are means over any states that are degenerate with them. Those within 0.3 eV can differ, since a flatter band nearby can outweigh that state.", "These states are calculated without spin–orbit coupling, which would split At 6p.", "The remaining notes are on the crystal's structure and ground state.", "Nearly all the compounds of At from which the hull is built are copies of like elements' compounds, so a missing competing phase is likelier than usual.", "Spin–orbit coupling, left out unless a result names it, is strong in At. In our r²SCAN tests it raised four astatides' formation energies by 0.2 eV per At atom, lowered KAtF₄'s by as much, and narrowed the astatides' gaps by up to 0.9 eV.", "The gap in r²SCAN is typically 20 to 30% too narrow, by our tests.", "With spin–orbit coupling a gap in r²SCAN is usually too narrow, so it needn't be nearer the real one than the gap without."], "caution": "Some of these results are doubtful; see the notes after them.", "structure": {"cell": {"a": 12.573, "b": 7.253, "c": 12.393, "beta": 109.31}, "sites": [["Li", "4a", 0, 0.0059, 0], ["Li", "4a", 0.0176, 0.4928, 0.0004], ["Li", "4a", 0.1952, 0.0459, 0.7602], ["Li", "4a", 0.1971, 0.4433, 0.7611], ["Li", "4a", 0.2058, 0.1934, 0.5082], ["Li", "4a", 0.4283, 0.2497, 0.1793], ["P", "4a", 0.4598, 0.2464, 0.7391], ["S", "4a", 0.0866, 0.2458, 0.6158], ["S", "4a", 0.1329, 0.2554, 0.3002], ["S", "4a", 0.4009, 0.48, 0.7936], ["S", "4a", 0.4011, 0.0155, 0.7964], ["S", "4a", 0.4066, 0.2433, 0.5637], ["At", "4a", 0.2058, 0.2388, 0.9838]], "relaxed_in": "r²SCAN", "starting_structure": "a guess, made by putting other elements into another crystal's structure, with its cell estimated from like compounds, by learned potentials and a fit to DFT's volumes"}, "values": {"filled_shells": {"P 3p": {"electrons_per_atom": 2.8, "centre_eV": null, "lower_mark_eV": null, "upper_mark_eV": -4.4}, "S 3p": {"electrons_per_atom": 5.0, "centre_eV": -1.6, "lower_mark_eV": -4.8, "upper_mark_eV": -0.4}, "At 6p": {"electrons_per_atom": 5.6, "centre_eV": -0.79, "lower_mark_eV": -2.2, "upper_mark_eV": -0.2}}, "shares_within_0.3_eV_of_the_valence_band_top_percent": {"S 3p": 54, "At 6p": 44, "the rest": 2}, "shares_within_0.3_eV_of_the_conduction_band_bottom_percent": {"S 3p": 49, "P 3p": 2, "the rest": 50}, "shares_of_the_highest_filled_state_percent": {"S 3p": 63, "At 6p": 35, "the rest": 2}, "shares_of_the_lowest_empty_state_percent": {"S 3p": 50, "the rest": 50}}, "ground_state": {"method": "r²SCAN", "program": "our DFT code", "energy_above_hull_meV_per_atom": 0, "magnetic_order": "none"}, "notes_on_the_results": {"notes": ["Part of P 3p lies far down, among the s bands, which pull its lower mark down to −12.3 eV, and can pull its centre too, which comes out at −7.24 eV, so neither is given as a value.", "The rest of the states lies in shells that aren't named, such as most elements' outer s, or in no orbital, as between the atoms. At the conduction-band bottom it is so large that the named shells are a poor description. Most metals' empty p shells aren't projected on, so their neighbours' counts and shares take in part of that weight."]}, "run_times": {"this_property": ["Our DFT code, r²SCAN single point with density of states (26 atoms, 75 k-points, 500-point k-mesh for the density of states): 3.6 min on 16 vCPUs (Intel Xeon)."]}}